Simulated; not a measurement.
{"material": "P6₃/mmc MnSb(10-10) on Pnma GdScO₃(001)", "family": "metals on semiconductors and insulators", "design": {"substrate": "GdScO3", "film": "MnSb", "fit": 1}, "method": "One abrupt interface between two stoichiometric slabs in vacuum, at 0 K, with the film strained to the substrate. Indices are on the axes of each space group's standard setting. Each crystal was relaxed beforehand in r²SCAN+rVV10 in VASP. The learned potential PET-MAD ranked its faces and endings, and with D3 chose the arrangement, and but for magnetic metals and some other magnets set the film's thinning and inner displacements and each slab's far face, which DFT holds as they are. r²SCAN+rVV10 in our DFT code (PAW, 480 eV, dipole correction) relaxed up to 6 Å on each side of the interface, and the same atoms of each slab alone, for up to three pairs of endings. The values are those of the pair with the highest work of separation less the cost of its two cuts, which is the potential's less what the bare slabs gain in DFT. Band edges are those of the unstrained bulk crystals in HSE06, plus any spin–orbit shift from r²SCAN in VASP, lined up by the atoms' potentials in each slab's middle, and followed to the interface along any field there.", "check_against_measurements": {"summary": "The barriers were compared with published measurements on 249 pairs, whatever face was measured and with a pair's two barriers related by its measured gap, and were 0.45 eV off for electrons and 0.53 for holes (root mean square), with the largest misses on wide gaps. Their differences between two substrates under one metal beat predicting none, though for electrons only narrowly without the gaps of over 5 eV, but those between two metals on one substrate didn't: they were 0.44 eV off against 0.38, though 70% of those measured at 0.2 eV or more had the right sign. The works were compared with those of 62 pairs, mostly from liquid drops on ceramics or glass and then raised by 28% (the median by which the solid metals' calculated surface energies exceed their liquids' measured surface tensions), and were 0.76 J/m² too high on average, most of all on nitrides, SiC and diamond, and their differences were worse than predicting none (1.04 against 0.54 J/m²). The dipole is unchecked. Where two metals' barriers were calculated to differ by 0.65 eV or more, the measured difference was typically a third of that, so a ranking of metals is the calculation's, and may not hold in real contacts. The 25 electron barriers that were calculated at 0.6 eV or less, with 1.5 eV or more for holes, were 0.5 eV too low on average. About a fifth of the library was added after this comparison: most of its magnets, ordered alloys and semimetals, every crystal of over 24 atoms, and those with Pr, Nd or a noble gas. Eleven electron barriers with those metals, seven of them Cr's, were then 0.77 eV off, or 0.43 without Cr on BN, which was 2.2 eV too low. Three more were stopped unfinished.", "properties": {"electron barrier": {"bar": "missed, with an error in a change of substrate of 0.63 eV, against a bar of 0.40 and 1.31 for predicting no change", "least_change_taken_as_resolved": "0.65 eV"}, "hole barrier": {"bar": "missed, with an error in a change of substrate of 0.80 eV, against a bar of 0.40 and 1.71 for predicting no change", "least_change_taken_as_resolved": "0.8 eV"}}, "failed": {"a barrier's change between two metals on one substrate": "an error of 0.44 eV, against a bar of 0.40 and 0.38 for predicting no change", "work of separation": "an error in a change of 1.04 J/m², against a bar of 0.45 and 0.54 for predicting no change"}}, "known_limit": "Against measurements of liquid metals on crystals with a gap, this method's works of separation did worse than predicting no change. They are those of ideal, clean faces, and can be many times the measured ones, above all on diamond, SiC and nitrides. Where our DFT code holds a lanthanide's 4f shell in the core, it uses pslibrary's PAW files with an added f projector. That projector was set by agreement with VASP, so a repeat in VASP isn't wholly independent.", "warnings": ["r²SCAN often makes a magnetic metal's moments too large, as it may MnSb's.", "The 4f electrons of Gd are held in the core, as for a trivalent atom, by pslibrary's PAW files with an added f projector that was set by agreement with VASP.", "Nothing tests how far the two crystals would react in time, or whether this interface could be grown. Other faces, endings or oxygen contents can give very different values."], "substrate": {"formula": "GdScO3", "space_group": "Pnma", "lattice_lengths_A": [5.74, 7.91, 5.451], "face": "(001)", "cells_in_the_ending": 1, "outer_planes_before_relaxing": "O₂, O at 0.4 Å, Gd₂Sc₂ at 1.0 Å, O at 1.7 Å", "on_the_relaxed_bare_face": "each element's outermost atom lies at a depth of 0.0 Å for O, 0.7 Å for Gd and 0.8 Å for Sc", "hse06_gap_eV": 6.28, "r2scan_rvv10_gap_without_spin_orbit_coupling_eV": 5.03, "spin_orbit_coupling_included": true, "bare_ionisation_energy_eV": 6.68, "bare_electron_affinity_eV": 0.4}, "film": {"formula": "MnSb", "space_group": "P6_3/mmc", "lattice_lengths_A": [4.125, 4.125, 5.763], "face": "(10-10)", "cells_in_the_ending": 1, "outer_planes_before_relaxing": "Sb, Mn₂ at 1.2 Å, Sb at 2.4 Å", "on_the_relaxed_bare_face": "each element's outermost atom lies at a depth of 0.0 Å for Sb and 1.3 Å for Mn", "note": "The lattice lengths are the unstrained crystal's, and the bare levels the strained film's.", "bare_work_function_eV": 4.68}, "fit": "2 cells of MnSb(10-10) on 1 of GdScO₃(001), with [0001] along [100], in 45.4 Å² and 102 atoms; the film is strained by −0.4% and −4.1% in the plane and +2.5% along its normal", "values": {"electron_barrier_eV": 3.11, "hole_barrier_eV": 3.17, "work_of_separation_J_per_m2": 1.17, "shortest_distance_across_A": 1.98, "interface_dipole_eV": 1.17}, "standard_errors": {}, "definitions": {"electron_barrier_eV": "The substrate's conduction edge less the Fermi level.", "hole_barrier_eV": "The Fermi level less the substrate's valence edge.", "work_of_separation_J_per_m2": "The energy to part the interface into two relaxed slabs, with the film still strained.", "shortest_distance_across_A": "The shortest distance between an atom of the substrate and one of the film.", "interface_dipole_eV": "How far joining raises the film's levels against the substrate's, from where a common vacuum level puts them."}, "search": ["the learned potential PET-MAD, with D3's dispersion, relaxed 32 placings, and has a work of separation of 1.47 J/m² for this one", "GdScO₃ ends, before relaxing and in one cell of its face, in O₂, O at 0.4 Å, Gd₂Sc₂ at 1.0 Å, O at 1.7 Å", "MnSb ends, before relaxing and in one cell of its face, in Sb, Mn₂ at 1.2 Å, Sb at 2.4 Å", "the potential has no spin, and was given Y in place of Gd and V in place of Mn", "in the search, magnetic MnSb kept its bulk's structure throughout"], "other_endings": [], "bonding": "shortest distance across 1.98 Å (Mn–O, the film's atom first); contacts within 1.17 times their covalent radii and 0.7 Å of both atoms' shortest: Mn–O 4.4 per nm² at 1.98 Å, Sb–Gd 4.4 per nm² at 3.13–3.18 Å, Sb–Sc 8.8 per nm² at 3.33–3.52 Å", "magnetism": ["bulk MnSb is ferromagnetic, with 3.8 µB on Mn and 3.7 µB for each formula unit, which came lowest from 6 collinear starts in VASP's r²SCAN before it was relaxed, by 80 meV for each magnetic atom; longer and non-collinear orders weren't tried, and the real crystal's may differ", "in our DFT code's spheres, which differ from VASP's, its magnetic atoms nearest the interface have 3.6 to 3.8 µB on Mn, against 3.9 µB on Mn at the bare face; inside the slab they have 3.7 µB on Mn", "with spins started as in the bulk, the joined cell has 59.4 µB, and its parts 58.5"], "moments_of_the_structures_atoms_bohr_magnetons": [-0.0, -0.0, -0.0, -0.0, -0.0, -0.0, -0.0, 0.0, 0.0, 0.0, 0.0, 0.0, 0.0, -0.0, -0.0, -0.0, -0.0, 0.0, 0.0, 0.0, 0.0, 0.0, 0.0, -0.0, -0.0, -0.0, -0.0, 0.0, 0.0, 0.0, 0.0, 0.0, 0.0, 0.0, -0.0, -0.0, -0.0, -0.0, -0.0, -0.0, 0.0, 0.0, 0.0, 0.0, 0.0, 0.0, 0.0, -0.0, 0.0, -0.0, 0.0, 0.0, 0.0, 0.0, 0.0, 0.0, 0.0, -0.0, -0.0, -0.0, 0.0, 0.0, 0.0, -0.0, 0.01, 0.01, 0.0, -0.02, 0.08, 0.08, -0.19, 3.92, 3.92, -0.16, -0.16, 3.72, 3.72, -0.17, -0.16, 3.6, 3.75, -0.15, -0.15, 3.63, 3.75, -0.12, -0.19, 3.92, 3.92, -0.16, -0.16, 3.72, 3.72, -0.17, -0.16, 3.6, 3.72, -0.15, -0.16, 3.64, 3.75, -0.08], "structure": {"cell_A": [[5.74, 0.0, 0.0], [0.0, 7.91, 0.0], [0.0, 0.0, 46.08]], "symbols": "O O O Gd Sc Sc Gd O O O O O O Gd Sc Sc Gd O O O O O O Gd Sc Sc Gd O O O O O O Gd Sc Sc Gd O O O O O O Gd Sc Sc Gd O O O O O O Gd Sc Sc Gd O O O O O O Gd Sc Sc Gd O O O Sb Mn Mn Sb Sb Mn Mn Sb Sb Mn Mn Sb Sb Mn Mn Sb Sb Mn Mn Sb Sb Mn Mn Sb Sb Mn Mn Sb Sb Mn Mn Sb", "substrate_atoms": 70, "positions_from_the_learned_potential_A": [[2.09, 3.77, 6.85], [2.09, 0.19, 6.86], [0.33, 5.93, 7.11], [3.09, 1.98, 7.58], [0.23, 7.87, 7.63], [0.22, 4.0, 7.63], [2.61, 5.93, 7.63], [5.37, 1.98, 7.9], [4.08, 4.5, 8.7], [4.08, 7.36, 8.7], [1.09, 4.39, 9.39], [1.09, 7.46, 9.38], [2.53, 1.98, 9.65], [5.37, 5.93, 10.17], [2.91, 7.89, 10.33], [2.91, 3.97, 10.33], [0.37, 1.98, 10.44], [3.21, 5.93, 11.03], [4.62, 3.38, 11.37], [4.62, 0.58, 11.37], [1.76, 3.44, 11.99], [1.76, 0.51, 11.99], [0.3, 5.93, 12.35], [3.23, 1.98, 12.93], [0.0, 0.0, 13.03], [0.0, 3.95, 13.03], [2.51, 5.93, 13.13], [5.44, 1.98, 13.71], [3.98, 4.47, 14.07], [3.98, 7.4, 14.07], [1.11, 4.47, 14.71], [1.11, 7.4, 14.71], [2.57, 1.98, 15.07], [5.38, 5.93, 15.65], [2.87, 0.0, 15.75], [2.87, 3.95, 15.75], [0.36, 1.98, 15.85], [3.17, 5.93, 16.43], [4.63, 3.44, 16.79], [4.63, 0.51, 16.79], [1.76, 3.44, 17.44], [1.76, 0.51, 17.44], [0.3, 5.93, 17.8], [3.23, 1.98, 18.38], [0.0, 0.0, 18.48], [0.0, 3.95, 18.48], [2.51, 5.93, 18.58], [5.44, 1.98, 19.16], [3.98, 4.47, 19.52], [3.98, 7.4, 19.52], [1.11, 4.46, 20.17], [1.12, 7.39, 20.17], [2.53, 1.97, 20.58], [5.34, 5.94, 20.98], [2.88, 7.89, 21.18], [2.87, 3.97, 21.2], [0.3, 2.01, 21.28], [3.18, 5.93, 21.77], [4.7, 3.56, 22.18], [4.74, 0.38, 22.16], [2.03, 3.58, 23.02], [2.15, 0.24, 23.11], [5.58, 5.94, 23.2], [3.54, 1.98, 23.78], [0.29, 7.86, 23.87], [0.25, 4.01, 23.88], [3.48, 6.05, 23.92], [0.01, 1.97, 23.81], [4.26, 4.05, 25.27], [4.28, 7.83, 25.27], [4.19, 7.9, 39.23], [2.75, 1.97, 38.01], [5.62, 1.97, 38.01], [1.32, 3.95, 36.79], [4.19, 1.97, 35.57], [2.75, 3.95, 34.35], [5.62, 3.95, 34.35], [1.32, 1.97, 33.13], [4.19, 7.9, 31.91], [2.75, 1.97, 30.69], [5.62, 1.97, 30.69], [1.32, 3.95, 29.46], [4.19, 1.97, 28.24], [2.75, 7.9, 27.02], [5.62, 7.9, 27.02], [1.32, 1.97, 25.8], [4.19, 3.95, 39.23], [2.75, 5.93, 38.01], [5.62, 5.93, 38.01], [1.32, 7.9, 36.79], [4.19, 5.93, 35.57], [2.75, 7.9, 34.35], [5.62, 7.9, 34.35], [1.32, 5.93, 33.13], [4.19, 3.95, 31.91], [2.75, 5.93, 30.69], [5.62, 5.93, 30.69], [1.32, 7.9, 29.46], [4.19, 5.93, 28.24], [2.75, 3.95, 27.02], [5.62, 3.95, 27.02], [1.32, 5.93, 25.8]], "relaxed_positions_A": [[2.09, 3.77, 6.85], [2.09, 0.19, 6.86], [0.33, 5.93, 7.11], [3.09, 1.98, 7.58], [0.23, 7.87, 7.63], [0.22, 4.0, 7.63], [2.61, 5.93, 7.63], [5.37, 1.98, 7.9], [4.08, 4.5, 8.7], [4.08, 7.36, 8.7], [1.09, 4.39, 9.39], [1.09, 7.46, 9.38], [2.53, 1.98, 9.65], [5.37, 5.93, 10.17], [2.91, 7.89, 10.33], [2.91, 3.97, 10.33], [0.37, 1.98, 10.44], [3.21, 5.93, 11.03], [4.62, 3.38, 11.37], [4.62, 0.58, 11.37], [1.76, 3.44, 11.99], [1.76, 0.51, 11.99], [0.3, 5.93, 12.35], [3.23, 1.98, 12.93], [0.0, 0.0, 13.03], [0.0, 3.95, 13.03], [2.51, 5.93, 13.13], [5.44, 1.98, 13.71], [3.98, 4.47, 14.07], [3.98, 7.4, 14.07], [1.11, 4.47, 14.71], [1.11, 7.4, 14.71], [2.57, 1.98, 15.07], [5.38, 5.93, 15.65], [2.87, 0.0, 15.75], [2.87, 3.95, 15.75], [0.36, 1.98, 15.85], [3.17, 5.93, 16.43], [4.63, 3.44, 16.79], [4.63, 0.51, 16.79], [1.76, 3.44, 17.44], [1.76, 0.51, 17.44], [0.3, 5.93, 17.8], [3.23, 1.98, 18.38], [0.0, 0.0, 18.48], [0.0, 3.95, 18.48], [2.51, 5.93, 18.58], [5.44, 1.98, 19.16], [3.98, 4.47, 19.52], [3.98, 7.4, 19.52], [1.12, 4.46, 20.14], [1.12, 7.4, 20.14], [2.56, 1.98, 20.59], [5.35, 5.93, 21.06], [2.86, 7.91, 21.18], [2.86, 3.96, 21.18], [0.31, 1.98, 21.37], [3.1, 5.93, 21.73], [4.69, 3.62, 22.18], [4.69, 0.34, 22.17], [1.89, 3.6, 22.99], [1.89, 0.35, 22.99], [5.53, 5.93, 23.34], [3.36, 1.98, 23.84], [0.12, 7.91, 23.94], [0.12, 3.96, 23.95], [3.28, 5.93, 23.9], [-0.16, 1.98, 23.96], [4.03, 4.06, 25.0], [4.03, 7.79, 25.01], [4.69, 7.9, 39.66], [3.26, 1.96, 38.44], [6.13, 1.96, 38.44], [1.82, 3.94, 37.22], [4.69, 1.96, 36.0], [3.26, 3.94, 34.78], [6.13, 3.94, 34.78], [1.82, 1.96, 33.56], [4.69, 7.9, 32.34], [3.24, 1.97, 31.15], [6.11, 1.96, 31.12], [1.87, 3.95, 29.94], [4.46, 1.97, 28.67], [3.36, 7.81, 26.86], [6.1, 7.93, 27.78], [1.56, 1.97, 26.47], [4.69, 3.94, 39.66], [3.26, 5.92, 38.44], [6.13, 5.92, 38.44], [1.82, 7.9, 37.22], [4.69, 5.92, 36.0], [3.26, 7.9, 34.78], [6.13, 7.9, 34.78], [1.82, 5.92, 33.56], [4.69, 3.94, 32.34], [3.23, 5.92, 31.16], [6.1, 5.92, 31.11], [1.87, 7.89, 29.95], [4.53, 5.92, 28.72], [3.35, 4.04, 26.87], [6.1, 3.92, 27.77], [1.33, 5.93, 26.34]], "largest_force_eV_per_A": 0.07}, "run_times": ["structure search with the learned potential PET-MAD and D3 (102 atoms): 199 s on 16 vCPUs (Intel Xeon).", "r²SCAN+rVV10 potentials and edges of a bulk crystal in our DFT code (20 atoms): 10 s on 16 vCPUs (AMD EPYC).", "HSE06 band edges of a bulk crystal in our DFT code (20 atoms): 62 s on 60 vCPUs (AMD EPYC).", "r²SCAN+rVV10 relaxation of a slab in our DFT code, 4 runs (70 to 102 atoms): 179 to 4,188 s each on 16 vCPUs (AMD EPYC, Intel Xeon).", "r²SCAN+rVV10 single point of a slab in our DFT code, 2 runs (70 to 102 atoms): 195 to 2,021 s each on 16 vCPUs (AMD EPYC, Intel Xeon).", "r²SCAN+rVV10 relaxation of a slab in our DFT code (32 atoms): 59 s on 16 vCPUs (AMD EPYC).", "r²SCAN+rVV10 single point of a slab in our DFT code (32 atoms): 45 s on 16 vCPUs (AMD EPYC)."]}